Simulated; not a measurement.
{"property": "ideal tensile strength", "host": "La2O3", "host_structure": "A-type", "load": "tension along [1 0 -1 0]", "series": ["Ideal strengths of A-type La2O3", "The ideal strength of A-type crystals in tension along [1 0 -1 0]"], "definition": "The crystal is stretched along [1 0 -1 0], which is z, with its atoms and the other five stresses relaxed. The x axis is along [-1 2 -1 0]. The ideal strength is the first peak of the true stress against the engineering strain, along a path that keeps the cell's periodicity and the symmetry that the load leaves. It is an upper bound for a crystal with no defects, and real ones usually fail far below it.", "method": "r²SCAN, PBEsol and RPBE each relaxed the crystal and followed its own path, in VASP 6.6.1 (a patched build), in a cell of 5 atoms with 288 k-points and Gaussian smearing of 0.07 eV. All values are from plane waves to 600 eV and the PAW datasets La_GW and O_GW_new. Stresses were corrected for the basis's Pulay stress. An optimiser of ours relaxed whatever the load's symmetry leaves free, until what was left should change the stress by about 1% or 0.02 GPa, though a point, even the peak, can be some 6% high where the crystal is about to give way. The highest point was then nudged, within that symmetry, and relaxed again more tightly. A fall of under 2% or 0.03 GPa isn't counted as a peak. The peak is the highest calculated point, so its strain can be off by half a step, and its stress can be about 2% low. HSE06 is a single point at r²SCAN's peak, on 64 k-points. Its stress is the slope of its energy along that path, with r²SCAN's change to the finer mesh added, so it only estimates its own peak. The runs had no spin. r²SCAN's path was tested near its highest stress, and further back if it was unstable there. The test took the phonons by finite displacements (Phonopy), at the 4 wavevectors of a supercell of 20 atoms with 18 k-points, and long waves in every direction from the elastic constants under that stress. It misses instabilities at other wavevectors, and any that has healed by that strain. Wavevectors are in the conventional cell's reciprocal vectors. Gaps are those on the k-mesh. There is no spin–orbit coupling, zero-point motion or temperature.", "known_errors": "On the cases calculated so far, the main method missed its check against published measurements, most of them taken from abstracts or at second hand: the limit in tension should be at least the strength of the best whiskers, nanowires and sheets, and was 2.4 times that at the median of 31 axes. But it was over 10% below in 5, mostly fcc metals along [1 1 0], whose measurements are themselves doubtful. Over all, the order was right in 84% of the pairs whose measurements differ by over 30%. In a sample of cases, a finer k-mesh with less smearing moved most peaks by under 1%, but several metals' by up to 7%. Where a curve pauses, the mesh can also decide whether that pause counts as the first peak, and so change the value severalfold. Single points in a second code, our DFT code, on the same structures gave most peak stresses within 2%, and all over 1 GPa within 6%. Where PBEsol's peak was estimated in the same way as HSE06's, as a test, it missed that functional's own by 1% at the median, but by over 10% in a few cases.", "peak_stress_GPa": {"r2SCAN": 11.9, "PBEsol": 12.1, "RPBE": 9.0, "HSE06": 12.5}, "agreement": "The methods span 3.5 GPa, or 31% of their mean size.", "strain_at_the_peak_percent": {"r2SCAN": 25.0, "PBEsol": 23.8, "RPBE": 25.0}, "how_the_path_ends": {"r2SCAN, PBEsol and RPBE": "The stress passes through a smooth peak."}, "earlier_instability": "In r²SCAN no tested phonon or long wave is clearly unstable at a strain of 22.5%, where the stress is 99% of its highest.", "peak_stress_over_modulus_under_this_load_r2SCAN": 0.14, "unstrained_crystal": {"space_group": "P-3m1 (164)", "conventional_cell_to_which_the_indices_refer": {"r2SCAN": {"a_ang": 3.933, "c_ang": 6.125, "gamma": 120.0}, "PBEsol": {"a_ang": 3.904, "c_ang": 6.038, "gamma": 120.0}, "RPBE": {"a_ang": 3.962, "c_ang": 6.287, "gamma": 120.0}}, "modulus_under_this_load_from_the_elastic_constants_r2SCAN_GPa": 85, "the_same_from_a_parabola_through_the_path's_first_three_points_r2SCAN_GPa": 85, "structure_r2SCAN": {"cell_ang": [[-1.967, 0.0, 3.406], [3.933, 0.0, 0.0], [0.0, 6.125, 0.0]], "atoms_ang": ["La 1.967 1.508 1.135", "La 0.000 4.617 2.271", "O 0.000 0.000 0.000", "O 1.967 3.957 1.135", "O 0.000 2.168 2.271"]}}, "path_r2SCAN": {"columns": ["strain_percent", "stress_GPa", "energy_meV_per_atom", "volume_change_percent", "strain_along_x_percent", "strain_along_y_percent", "the_La–O_bond_that_stretches_most_ang", "gap_eV"], "rows": ["0.0 | 0.01 | 0.0 | 0.0 | 0.0 | 0.0 | 2.726 | 4.22", "1.0 | 0.84 | 0.4 | 0.2 | -0.6 | -0.2 | 2.769 | 4.19", "2.5 | 1.99 | 2.6 | 0.5 | -1.5 | -0.5 | 2.836 | 4.13", "5.0 | 3.65 | 9.6 | 1.2 | -2.8 | -0.8 | 2.953 | 4.01", "7.5 | 5.13 | 20.4 | 2.1 | -4.0 | -1.0 | 3.071 | 3.9", "10.0 | 6.44 | 34.5 | 3.2 | -5.1 | -1.2 | 3.191 | 3.79", "12.5 | 7.73 | 51.5 | 4.4 | -6.0 | -1.3 | 3.307 | 3.68", "15.0 | 8.9 | 71.2 | 5.7 | -6.8 | -1.4 | 3.421 | 3.59", "17.5 | 9.98 | 93.4 | 7.0 | -7.4 | -1.6 | 3.528 | 3.51", "20.0 | 11.0 | 117.9 | 8.1 | -7.9 | -2.2 | 3.616 | 3.46", "22.5 | 11.8 | 144.1 | 9.0 | -8.0 | -3.3 | 3.675 | 3.42", "24.0 | 11.9 | 160.2 | 9.1 | -7.9 | -4.5 | 3.685 | 3.42", "25.0 | 11.9 | 171.0 | 9.2 | -7.8 | -5.3 | 3.69 | 3.43", "26.2 | 11.5 | 184.1 | 8.8 | -7.3 | -7.0 | 3.668 | 3.45", "27.5 | 10.2 | 196.0 | 7.1 | -6.3 | -10.4 | 3.602 | 3.48"]}, "tests_of_stability_r2SCAN": {"columns": ["strain_percent", "lowest_phonon", "stiffness_of_the_softest_long_wave_GPa"], "rows": ["22.5 | 0.35i THz at q = (0, 0.5, 0.5) | 8.6"]}, "path_PBEsol_strain_percent_and_stress_GPa": "0.0 -0.01; 1.0 0.88; 2.5 2.12; 5.0 3.86; 7.5 5.38; 10.0 6.73; 12.5 8.02; 15.0 9.14; 17.5 10.2; 20.0 11.3; 22.5 12.0; 23.8 12.1; 25.0 12.1; 25.6 11.8; 26.2 11.2; 27.5 9.66", "path_RPBE_strain_percent_and_stress_GPa": "0.0 -0.01; 1.0 0.44; 2.5 1.05; 5.0 2.04; 7.5 3.05; 10.0 4.05; 12.5 5.11; 15.0 6.17; 17.5 7.24; 20.0 8.16; 22.5 8.82; 25.0 9.0; 27.5 8.73", "at_the_highest_stress_r2SCAN": {"space_group": "C2/m (12)", "stresses_xx_yy_zz_yz_xz_xy_GPa_tension_positive": [-0.01, 0.0, 11.9, 0.0, 0.0, 0.0], "bonds_in_the_cell_with_their_lengths_unstrained_and_here_ang": ["2 La–O: 2.73 to 3.69", "2 La–O: 2.36 to 2.72", "4 La–O: 2.36 to 2.47", "2 La–O: 2.45 to 2.32", "4 La–O: 2.73 to 2.50"], "structure": {"cell_ang": [[-1.814, 0.0, 4.258], [3.628, 0.0, 0.0], [0.0, 5.801, -0.941]], "atoms_ang": ["La 1.814 1.480 0.878", "La 0.000 4.320 2.439", "O 0.000 0.000 0.000", "O 1.814 3.801 0.847", "O 0.000 1.999 2.470"]}}, "gaps_there_on_HSE06's_mesh_eV": {"HSE06": 4.39, "r2SCAN": 3.43}, "run_times": ["r²SCAN relaxation of the crystal, in VASP (5 atoms): 415 s on 16 vCPUs (AMD EPYC).", "r²SCAN relaxations along the path, in VASP, 2 runs (5 atoms): 361 to 1,243 s each on 16 vCPUs (AMD EPYC, Intel Xeon).", "HSE06 single point at the peak, in VASP (5 atoms): 853 s on 32 vCPUs (AMD EPYC).", "r²SCAN single point at the peak, in VASP (5 atoms): 72 s on 16 vCPUs (AMD EPYC).", "r²SCAN phonons and stiffness of the unstrained crystal, in VASP (20 atoms): 1,682 s on 32 vCPUs (AMD EPYC).", "r²SCAN phonons and stiffness of the strained crystal, in VASP (20 atoms): 1,907 s on 32 vCPUs (Intel Xeon).", "PBEsol relaxation of the crystal, in VASP (5 atoms): 121 s on 16 vCPUs (AMD EPYC).", "PBEsol relaxations along the path, in VASP (5 atoms): 682 s on 16 vCPUs (AMD EPYC).", "RPBE relaxation of the crystal, in VASP (5 atoms): 130 s on 16 vCPUs (AMD EPYC).", "RPBE relaxations along the path, in VASP (5 atoms): 596 s on 16 vCPUs (AMD EPYC)."]}